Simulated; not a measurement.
{"material": "amorphous Ge₂₉Si₉Te₆₂", "family": "chalcogenide glasses", "design": {"Ge": 29, "As": 0, "Sb": 0, "Si": 9, "Ga": 0, "chalcogens": {"Te": 100}}, "nominal_atomic_percent": {"Ge": 29, "Si": 9, "Te": 62.0}, "method": "One small cell of this glass, which a learned potential quenched from the melt. r²SCAN-D3 in the DFT code relaxed the atoms without spin, in a cell whose volume the potential had set, and HSE06 was run on the result. A gap lies between a cell's highest filled and lowest empty levels at Γ. The gap without tail states leaves about four orbitals per hundred atoms out of each band. The formation energy is from the elements' crystals, with no correction. The quench is many orders of magnitude faster than any real melt's, and the glass has no hydrogen or pores, so a deposited film may be denser or lighter. This composition may crystallise or unmix when it is really melted. In tests r²SCAN-D3 lowered the potential's resting cells by 20 to 75 meV/atom, so the potential's structures are approximate.", "check_against_measurements": "None of these values has been checked against measurements.", "atoms_in_the_cell": {"Ge": 23, "Si": 7, "Te": 49}, "shows_crystalline_order": false, "formation_energy_ev_per_atom": 0.046, "r2scan_gap_ev": 0.501, "r2scan_gap_without_tail_states_ev": 0.953, "hse06_gap_ev": 0.769, "hse06_gap_without_tail_states_ev": 1.275, "relaxation": {"converged": true, "steps": 15, "energy_change_ev": -1.849, "largest_force_left_ev_per_angstrom": 0.043}, "structure_from_the_learned_potential": {"cubic_cell_side_angstrom": 13.899, "positions_angstrom": {"Ge": [[3.208, 0.569, 4.168], [1.522, 13.271, 7.17], [9.073, 10.161, 2.543], [9.081, 4.794, 10.631], [1.735, 8.468, 10.731], [3.939, 11.356, 8.703], [7.267, 7.054, 5.181], [9.83, 11.933, 5.14], [1.192, 4.498, 10.538], [6.09, 5.479, 1.158], [3.637, 1.395, 10.146], [13.649, 1.645, 4.501], [0.044, 6.335, 3.723], [10.009, 8.237, 5.768], [11.235, 2.976, 2.262], [11.487, 12.247, 11.854], [1.496, 9.256, 5.699], [6.405, 12.529, 11.414], [13.835, 1.052, 10.769], [12.323, 6.87, 11.516], [11.457, 10.459, 13.609], [9.586, 1.853, 4.969], [12.469, 9.798, 3.45]], "Si": [[5.213, 4.543, 10.197], [11.837, 2.284, 11.383], [6.386, 3.835, 4.233], [4.548, 6.527, 11.222], [5.035, 10.351, 3.479], [8.636, 11.619, 9.058], [4.99, 12.856, 1.372]], "Te": [[5.387, 2.953, 2.118], [9.85, 7.284, 10.946], [3.786, 12.522, 11.257], [7.9, 10.881, 6.755], [3.308, 3.973, 8.648], [11.232, 6.241, 6.909], [13.581, 2.007, 1.798], [2.079, 2.906, 4.987], [7.141, 2.123, 5.893], [0.17, 12.603, 11.851], [9.064, 9.552, 13.832], [11.373, 3.896, 4.806], [7.2, 5.159, 8.817], [13.736, 7.105, 9.307], [0.958, 8.883, 2.93], [3.993, 7.994, 9.254], [5.012, 5.488, 5.521], [12.759, 4.384, 12.652], [11.964, 10.303, 6.002], [1.227, 10.991, 8.415], [3.846, 10.603, 1.256], [6.996, 13.402, 13.819], [6.105, 12.636, 3.676], [1.871, 2.232, 12.106], [10.67, 7.904, 3.076], [3.046, 0.575, 1.369], [8.217, 5.303, 3.25], [11.988, 11.84, 1.908], [3.939, 6.834, 2.244], [1.39, 6.574, 6.037], [10.756, 3.216, 9.325], [10.392, 0.655, 12.658], [11.116, 11.356, 9.395], [8.34, 3.797, 13.005], [2.339, 6.201, 12.394], [0.945, 12.893, 4.602], [6.781, 8.612, 2.912], [13.23, 8.52, 13.359], [1.874, 5.004, 2.146], [4.202, 9.576, 5.726], [4.087, 13.769, 7.318], [10.479, 5.017, 0.664], [6.244, 7.416, 12.777], [7.322, 10.172, 10.691], [0.09, 1.319, 8.169], [7.687, 0.0, 9.576], [10.669, 0.143, 6.566], [5.658, 2.546, 11.621], [9.415, 1.104, 2.478]]}}, "structure_relaxed_by_dft": {"cubic_cell_side_angstrom": 13.899, "positions_angstrom": {"Ge": [[3.363, 0.741, 4.102], [1.67, 13.349, 7.291], [9.174, 9.995, 2.667], [9.063, 4.669, 10.689], [1.752, 8.32, 10.442], [4.283, 11.304, 8.663], [7.434, 7.192, 5.234], [9.864, 12.083, 5.071], [1.183, 4.395, 10.245], [5.853, 5.638, 1.427], [3.57, 1.26, 10.079], [13.664, 1.951, 4.778], [0.035, 6.61, 4.243], [10.026, 8.333, 5.693], [11.029, 2.821, 2.352], [11.574, 12.116, 11.756], [1.505, 9.94, 5.627], [6.445, 12.52, 11.304], [13.888, 0.956, 10.897], [12.409, 6.643, 11.279], [11.278, 10.377, 13.504], [9.418, 1.74, 4.969], [12.459, 9.718, 3.25]], "Si": [[5.241, 4.417, 10.197], [11.825, 2.087, 11.437], [6.314, 3.92, 4.168], [4.533, 6.326, 11.332], [5.091, 10.53, 3.382], [8.702, 11.593, 8.968], [4.871, 12.915, 1.233]], "Te": [[5.306, 3.103, 1.961], [9.849, 6.982, 11.591], [3.86, 12.341, 11.233], [8.124, 10.685, 6.691], [3.335, 3.963, 8.624], [10.531, 6.378, 7.214], [13.49, 2.062, 2.069], [2.201, 3.364, 4.95], [7.017, 2.183, 5.815], [0.225, 12.513, 11.911], [8.814, 9.861, 0.027], [10.787, 4.025, 4.707], [7.262, 5.093, 8.849], [0.076, 6.959, 8.71], [0.891, 8.742, 2.814], [4.295, 7.966, 9.449], [5.236, 5.63, 5.686], [12.821, 3.928, 12.977], [12.075, 10.531, 5.737], [1.5, 10.97, 8.38], [4.018, 10.539, 1.079], [6.888, 13.464, 13.711], [6.046, 12.867, 3.521], [1.758, 2.353, 12.159], [10.82, 7.755, 2.791], [2.802, 0.418, 1.43], [8.128, 5.441, 3.142], [12.108, 11.748, 1.683], [3.806, 6.864, 2.523], [1.716, 7.265, 6.367], [10.952, 3.309, 9.431], [10.345, 0.409, 12.604], [11.217, 11.321, 9.265], [8.267, 3.336, 12.86], [2.156, 6.088, 12.218], [1.022, 13.3, 4.717], [6.765, 8.673, 2.941], [13.126, 8.578, 12.966], [1.783, 4.947, 2.665], [4.243, 9.869, 5.638], [4.211, 13.888, 7.451], [10.414, 4.632, 0.429], [6.247, 6.998, 13.05], [7.4, 10.184, 10.581], [0.139, 1.332, 8.309], [7.69, 13.888, 9.42], [10.452, 0.209, 6.764], [5.63, 2.362, 11.607], [9.367, 0.842, 2.506]]}}, "run_times": ["a learned potential's quench at 0.5 K/ps in LAMMPS, 4 melts to a run, 4 runs (400 atoms): 5,611 to 7,897 s each on 4 vCPUs (AMD EPYC).", "a learned potential's quench of 6 small cells in LAMMPS (79 atoms): 275 s on 4 vCPUs (AMD EPYC).", "r²SCAN-D3 relaxation, 6 runs (79 atoms): 89 to 271 s each on 16 vCPUs (AMD EPYC).", "r²SCAN-D3 single point, 6 runs (79 atoms): 9 to 18 s each on 16 vCPUs (AMD EPYC).", "HSE06 single point, 6 runs (79 atoms): 29 to 42 s each on 16 vCPUs (AMD EPYC)."]}